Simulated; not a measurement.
{"material": "I-42d ZnSnP₂(100) on Immm CsO(011)", "family": "junctions of semiconductors and insulators", "design": {"substrate": "CsO", "film": "ZnSnP2", "fit": 1}, "method": "One abrupt interface between two stoichiometric slabs in vacuum, at 0 K, with the film strained to the substrate. Indices are on the axes of each space group's standard setting. Each crystal was relaxed beforehand in r²SCAN+rVV10 in VASP. The learned potential PET-MAD ranked its faces and endings, and with D3 chose the arrangement, and but for magnetic metals and some other magnets set the film's thinning and inner displacements and each slab's far face, which DFT holds as they are. r²SCAN+rVV10 in our DFT code (PAW, 480 eV, dipole correction) relaxed up to 6 Å on each side of the interface, and the same atoms of each slab alone, for up to three pairs of endings. The values are those of the pair with the highest work of separation less the cost of its two cuts, which is the potential's less what the bare slabs gain in DFT. Band edges are those of the unstrained bulk crystals in HSE06, plus any spin–orbit shift from r²SCAN in VASP, lined up by the atoms' potentials in each slab's middle, and followed to the interface along any field there.", "check_against_measurements": {"summary": "The valence offsets were compared with published measurements on 103 pairs, whatever face was measured, and the conduction offsets on 40, many of them derived from measured gaps. They were 0.91 and 0.93 eV off (root mean square). Half of the valence offsets were within 0.38 eV, but 19 missed by over 1 eV, and the worst by 3.9 eV. Sorted afterwards, those with a face that is said to be made neutral by a partly filled plane, or with a warning of a field, did no better than predicting no change, and those with a gap of over 6 eV were about 1.2 eV off. The work and the dipole are unchecked. About a fifth of the library was added after this comparison: most of its magnets, ordered alloys and semimetals, every crystal of over 24 atoms, and those with Pr, Nd or a noble gas.", "properties": {"valence offset": {"bar": "missed, with a mean error in a change of 0.92 eV, against a bar of 0.35 and 1.76 for predicting no change", "least_change_taken_as_resolved": "0.95 eV"}, "conduction offset": {"bar": "missed, with a mean error in a change of 0.70 eV, against a bar of 0.35 and 1.42 for predicting no change", "least_change_taken_as_resolved": "0.95 eV"}}}, "warnings": ["Nothing tests how far the two crystals would react in time, or whether this interface could be grown. Other faces, endings or oxygen contents can give very different values."], "caution": "Some of these results are doubtful; see the notes after them.", "substrate": {"formula": "CsO", "space_group": "Immm", "lattice_lengths_A": [4.281, 6.384, 7.485], "face": "(011)", "cells_in_the_ending": 1, "outer_planes_before_relaxing": "Cs, O at 0.6 Å, O at 1.8 Å, Cs at 2.4 Å", "on_the_relaxed_bare_face": "each element's outermost atom lies at a depth of 0.0 Å for Cs and 0.7 Å for O", "hse06_gap_eV": 3.23, "r2scan_rvv10_gap_without_spin_orbit_coupling_eV": 2.08, "spin_orbit_coupling_included": true, "bare_ionisation_energy_eV": 2.47, "bare_electron_affinity_eV": -0.76}, "film": {"formula": "ZnSnP2", "space_group": "I-42d", "lattice_lengths_A": [5.631, 5.631, 11.285], "face": "(100)", "cells_in_the_ending": 1, "outer_planes_before_relaxing": "P₂, Zn₂Sn₂ at 1.5 Å, P₄ at 2.9 Å (the cut goes through a plane of P₄, and leaves it partly filled, with P₂)", "on_the_relaxed_bare_face": "each element's outermost atom lies at a depth of 0.0 Å for P, 1.4 Å for Sn and 1.6 Å for Zn", "note": "The lattice lengths are the unstrained crystal's, and the bare levels the strained film's.", "hse06_gap_eV": 1.72, "r2scan_rvv10_gap_without_spin_orbit_coupling_eV": 1.29, "spin_orbit_coupling_included": true, "bare_ionisation_energy_eV": 5.58, "bare_electron_affinity_eV": 3.86}, "fit": "1 cell of ZnSnP₂(100) on 3 of CsO(011), with [010] along [11-1], in 63.2 Å² and 112 atoms; the film is strained by +4.5% and −4.9% in the plane and +0.5% along its normal", "values": {"valence_offset_eV": -0.52, "conduction_offset_eV": -2.03, "work_of_separation_J_per_m2": 0.26, "shortest_distance_across_A": 3.55, "interface_dipole_eV": 2.59, "alignment": "staggered (type II), with the lower conduction edge in ZnSnP₂ and the higher valence edge in CsO"}, "standard_errors": {}, "definitions": {"valence_offset_eV": "The film's valence edge less the substrate's.", "conduction_offset_eV": "The film's conduction edge less the substrate's.", "work_of_separation_J_per_m2": "The energy to part the interface into two relaxed slabs, with the film still strained.", "shortest_distance_across_A": "The shortest distance between an atom of the substrate and one of the film.", "interface_dipole_eV": "How far joining raises the film's levels against the substrate's, from where a common vacuum level puts them."}, "search": ["the learned potential PET-MAD, with D3's dispersion, relaxed 32 placings, and has a work of separation of 0.45 J/m² for this one", "CsO ends, before relaxing and in one cell of its face, in Cs, O at 0.6 Å, O at 1.8 Å, Cs at 2.4 Å", "ZnSnP₂ ends, before relaxing and in one cell of its face, in P₂, Zn₂Sn₂ at 1.5 Å, P₄ at 2.9 Å (the cut goes through a plane of P₄, and leaves it partly filled, with P₂)"], "other_endings": [], "bonding": "shortest distance across 3.55 Å (P–Cs, the film's atom first); contacts within 1.17 times their covalent radii and 0.7 Å of both atoms' shortest: P–Cs 4.7 per nm² at 3.55–3.98 Å, Sn–Cs 1.6 per nm² at 4.20 Å", "structure": {"cell_A": [[2.14, 4.919, 0.0], [-10.702, 4.919, 0.0], [0.0, 0.0, 56.0]], "symbols": "Cs O O Cs Cs O O Cs Cs O O Cs Cs O O Cs Cs O O Cs Cs O O Cs Cs O O Cs Cs O O Cs Cs O O Cs Cs O O Cs Cs O O Cs Cs O O Cs P P Zn Zn Sn Sn P P P P Zn Zn Sn Sn P P P P Zn Zn Sn Sn P P P P Zn Zn Sn Sn P P P P Zn Zn Sn Sn P P P P Zn Zn Sn Sn P P P P Zn Zn Sn Sn P P P P Zn Zn Sn Sn P P", "substrate_atoms": 48, "positions_from_the_learned_potential_A": [[-6.44, 6.5, 6.63], [-8.58, 4.65, 7.35], [-4.3, 5.66, 8.47], [-6.43, 3.76, 9.11], [-4.28, 5.82, 11.57], [-6.42, 3.91, 12.21], [-6.42, 4.89, 13.35], [-6.42, 7.9, 13.99], [-6.42, 5.04, 16.43], [-6.42, 8.05, 17.07], [-8.56, 4.11, 18.21], [-4.28, 7.12, 18.85], [-8.47, 4.25, 21.34], [-4.29, 7.2, 22.08], [-6.43, 3.29, 23.16], [-6.53, 6.53, 24.0], [-0.02, 1.58, 6.63], [-0.02, 4.65, 7.35], [-8.58, 5.66, 8.47], [-8.57, 8.68, 9.11], [-8.56, 5.82, 11.57], [-8.56, 8.83, 12.21], [-8.56, 9.81, 13.35], [0.0, 2.98, 13.99], [-0.0, 0.12, 16.43], [0.0, 3.13, 17.07], [-0.0, 4.11, 18.21], [-8.56, 7.12, 18.85], [-0.06, 4.27, 21.32], [-8.51, 7.26, 21.79], [-8.55, 8.29, 22.85], [-0.01, 1.47, 23.73], [-2.16, 6.5, 6.63], [-4.3, 4.65, 7.35], [-0.02, 5.66, 8.47], [-2.15, 3.76, 9.11], [-0.0, 5.82, 11.57], [-2.14, 3.91, 12.21], [-2.14, 4.89, 13.35], [-4.28, 2.98, 13.99], [-2.14, 5.04, 16.43], [-4.28, 3.13, 17.07], [-4.28, 4.11, 18.21], [-2.14, 2.21, 18.85], [-4.37, 4.28, 21.43], [-2.23, 2.34, 21.88], [-2.19, 3.32, 23.0], [-2.08, 6.4, 24.0], [-4.4, 3.74, 49.37], [-6.5, 3.05, 49.33], [-7.77, 4.29, 47.78], [0.56, 4.36, 47.51], [-2.89, 1.92, 48.0], [-4.32, 5.88, 47.87], [-7.87, 9.19, 46.78], [-1.09, 3.1, 46.51], [-6.31, 5.4, 46.4], [-2.54, 6.6, 46.24], [-1.77, 4.81, 45.02], [-5.49, 3.57, 45.07], [-7.13, 7.34, 45.09], [-0.14, 1.2, 45.12], [-3.63, 4.22, 43.77], [-5.18, 8.03, 43.65], [0.06, 5.32, 43.65], [-8.98, 6.68, 43.53], [-8.18, 4.83, 42.25], [0.92, 3.6, 42.25], [-2.82, 2.37, 42.25], [-4.44, 6.06, 42.25], [-7.91, 9.13, 40.94], [-0.9, 3.11, 40.82], [-6.36, 5.32, 40.82], [-2.56, 6.68, 40.7], [-1.76, 4.83, 39.42], [-5.5, 3.6, 39.42], [-7.1, 7.29, 39.42], [-0.16, 1.14, 39.42], [-3.63, 4.22, 38.11], [-5.18, 8.03, 37.99], [0.06, 5.32, 37.99], [-8.98, 6.68, 37.87], [-8.18, 4.83, 36.6], [0.92, 3.6, 36.59], [-2.82, 2.37, 36.59], [-4.44, 6.06, 36.59], [-7.91, 9.13, 35.28], [-0.9, 3.11, 35.16], [-6.36, 5.32, 35.16], [-2.56, 6.68, 35.04], [-1.76, 4.83, 33.77], [-5.5, 3.6, 33.76], [-7.1, 7.29, 33.76], [-0.16, 1.14, 33.76], [-3.63, 4.22, 32.45], [-5.13, 7.99, 32.31], [0.04, 5.31, 32.33], [-8.97, 6.7, 32.24], [-8.15, 4.87, 31.04], [0.94, 3.6, 30.94], [-2.9, 2.34, 30.95], [-4.45, 5.99, 30.86], [-7.83, 9.17, 29.74], [-0.94, 2.99, 29.59], [-6.47, 5.48, 29.47], [-2.55, 6.6, 29.18], [-1.14, 4.84, 28.24], [-6.21, 3.39, 28.51], [-6.8, 7.64, 28.03], [0.02, 1.15, 28.16], [0.6, 4.68, 26.65], [-9.17, 7.56, 26.68]], "relaxed_positions_A": [[-6.44, 6.5, 6.63], [-8.58, 4.65, 7.35], [-4.3, 5.66, 8.47], [-6.43, 3.76, 9.11], [-4.28, 5.82, 11.57], [-6.42, 3.91, 12.21], [-6.42, 4.89, 13.35], [-6.42, 7.9, 13.99], [-6.42, 5.04, 16.43], [-6.42, 8.05, 17.07], [-8.56, 4.11, 18.21], [-4.28, 7.12, 18.85], [-8.48, 4.25, 21.31], [-4.3, 7.19, 22.1], [-6.44, 3.31, 23.14], [-6.53, 6.47, 23.95], [-0.02, 1.58, 6.63], [-0.02, 4.65, 7.35], [-8.58, 5.66, 8.47], [-8.57, 8.68, 9.11], [-8.56, 5.82, 11.57], [-8.56, 8.83, 12.21], [-8.56, 9.81, 13.35], [0.0, 2.98, 13.99], [0.0, 0.12, 16.43], [0.0, 3.13, 17.07], [0.0, 4.11, 18.21], [-8.56, 7.12, 18.85], [-0.06, 4.26, 21.3], [-8.52, 7.25, 21.84], [-8.55, 8.28, 22.87], [-0.03, 1.44, 23.69], [-2.16, 6.5, 6.63], [-4.3, 4.65, 7.35], [-0.02, 5.66, 8.47], [-2.15, 3.76, 9.11], [0.0, 5.82, 11.57], [-2.14, 3.91, 12.21], [-2.14, 4.89, 13.35], [-4.28, 2.98, 13.99], [-2.14, 5.04, 16.43], [-4.28, 3.13, 17.07], [-4.28, 4.11, 18.21], [-2.14, 2.21, 18.85], [-4.36, 4.28, 21.39], [-2.23, 2.34, 21.91], [-2.19, 3.35, 22.99], [-2.1, 6.37, 23.94], [-4.38, 3.74, 49.37], [-6.48, 3.06, 49.33], [-7.75, 4.29, 47.78], [0.58, 4.36, 47.51], [-2.86, 1.92, 47.99], [-4.3, 5.88, 47.87], [-7.85, 9.19, 46.78], [-1.06, 3.1, 46.5], [-6.29, 5.4, 46.4], [-2.52, 6.6, 46.24], [-1.75, 4.81, 45.02], [-5.46, 3.57, 45.07], [-7.11, 7.34, 45.09], [-0.11, 1.2, 45.12], [-3.6, 4.22, 43.77], [-5.16, 8.03, 43.65], [0.09, 5.32, 43.64], [-8.96, 6.68, 43.53], [-8.15, 4.84, 42.25], [0.95, 3.6, 42.25], [-2.8, 2.37, 42.25], [-4.41, 6.06, 42.25], [-7.88, 9.14, 40.94], [-0.87, 3.11, 40.82], [-6.34, 5.32, 40.81], [-2.54, 6.68, 40.7], [-1.73, 4.84, 39.42], [-5.47, 3.6, 39.42], [-7.08, 7.29, 39.42], [-0.13, 1.15, 39.42], [-3.6, 4.22, 38.11], [-5.16, 8.03, 37.99], [0.09, 5.32, 37.99], [-8.96, 6.68, 37.87], [-8.15, 4.84, 36.59], [0.95, 3.6, 36.59], [-2.8, 2.37, 36.59], [-4.41, 6.06, 36.59], [-7.88, 9.14, 35.28], [-0.87, 3.11, 35.16], [-6.34, 5.32, 35.16], [-2.54, 6.68, 35.04], [-1.73, 4.84, 33.76], [-5.47, 3.6, 33.76], [-7.08, 7.29, 33.76], [-0.13, 1.15, 33.76], [-3.6, 4.22, 32.45], [-5.12, 7.99, 32.3], [0.07, 5.3, 32.33], [-8.95, 6.7, 32.24], [-8.13, 4.87, 31.01], [0.98, 3.61, 30.93], [-2.88, 2.34, 30.94], [-4.44, 5.99, 30.85], [-7.81, 9.18, 29.72], [-0.91, 3.01, 29.61], [-6.46, 5.49, 29.44], [-2.53, 6.62, 29.19], [-1.12, 4.87, 28.3], [-6.24, 3.38, 28.53], [-6.78, 7.64, 27.98], [0.0, 1.16, 28.16], [0.56, 4.68, 26.65], [-9.22, 7.58, 26.66]], "largest_force_eV_per_A": 0.023}, "notes_on_the_results": {"known_limit": "Our DFT code often warns that a k-mesh, which is shifted off Γ, lacks the crystal's symmetry. For 107 bulk crystals with that warning, the HSE06 gaps were within 0.1 eV of VASP's. Its effect on the slabs is untested. ", "warnings": ["ZnSnP₂'s bare levels, and so the dipole, are those of its partly filled plane, and may be far from a real surface's. So may the line-up, where the crystals hardly bond.", "The joined cell has next to no gap in r²SCAN, so the offsets depend on how the states there are filled."]}, "run_times": ["structure search with the learned potential PET-MAD and D3 (112 atoms): 245 s on 16 vCPUs (AMD EPYC).", "r²SCAN+rVV10 potentials and edges of a bulk crystal in our DFT code, 2 runs (4 to 8 atoms): 7 to 12 s each on 16 vCPUs (AMD EPYC).", "HSE06 band edges of a bulk crystal in our DFT code, 2 runs (4 to 8 atoms): 8 to 9 s each on 16 vCPUs (AMD EPYC).", "r²SCAN+rVV10 relaxation of a slab in our DFT code, 3 runs (48 to 112 atoms): 59 to 555 s each on 16 vCPUs (Intel Xeon).", "r²SCAN+rVV10 single point of a slab in our DFT code, 3 runs (48 to 112 atoms): 24 to 198 s each on 16 vCPUs (Intel Xeon)."]}